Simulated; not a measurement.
{"formula": "Ru2AlP", "space_group": "Cmcm", "property": "orbital make-up of the electronic states", "method": {"name": "r²SCAN, with Löwdin's projections of the states", "program": "our DFT code", "known_error": "In our tests on 61 crystals, our DFT code and VASP agreed within 0.05 eV on a centre and 1 point on a share nine times in ten, but another choice of orbitals often changes a share by 10 to 60% of itself, and typically moves a centre by 0.1 eV, or by 0.3 for an early metal's d and 0.7 for a metal's p."}, "notes": ["Our DFT code projects the states on free atoms' orbitals, made orthogonal by Löwdin's method, and our own script averages over energy, so counts and shares are approximate.", "A shell's centre is the mean energy of the middle 80% of its filled states, over all its element's atoms, and its marks are the means around their 10% and 90% points. Its count includes its share of the bonds, so a formally empty shell has one too.", "Energies are from the Fermi level, and states are counted down to −12 eV, or −17 for Al 3p and P 3p. A shell may have gaps between its marks, so its centre is a mean and needn't be a level. Weight in a distant band can pull a mark far out, and the centre too.", "Densities of states are of both spins, and are converged to about 5%, except beside narrow peaks and in dips. Those at the Fermi level are averaged over about 0.1 eV, so beside a steep edge they take in its tail.", "The rest of the states lies in shells that aren't named, such as most elements' outer s, or in no orbital, as between the atoms. Most metals' empty p shells aren't projected on, so their neighbours' counts and shares take in part of that weight."], "structure": {"cell": {"a": 3.078, "b": 11.938, "c": 5.857}, "sites": [["Ru", "8f", 0, 0.1306, 0.003], ["Al", "4c", 0, 0.4966, 0.25], ["P", "4c", 0, 0.7165, 0.25]], "relaxed_in": "r²SCAN", "starting_structure": "a guess, made by putting other elements into another crystal's structure, and relaxing or resizing it with learned potentials"}, "values": {"filled_shells": {"Ru 4d": {"electrons_per_atom": 7.4, "centre_eV": -3.34, "lower_mark_eV": -6.4, "upper_mark_eV": -1.2}, "Al 3p": {"electrons_per_atom": 2.0, "centre_eV": -4.73, "lower_mark_eV": -9.1, "upper_mark_eV": -2.1}, "P 3p": {"electrons_per_atom": 3.2, "centre_eV": -6.02, "lower_mark_eV": -8.0, "upper_mark_eV": -2.7}}, "states_at_the_fermi_level_per_eV_per_atom": 0.26, "mean_states_per_eV_per_atom_in_ranges_from_the_fermi_level": {"−1.5 to 0 eV": 0.44, "−0.3 to 0 eV": 0.26, "0 to 0.3 eV": 0.42, "0 to 1.5 eV": 0.57}, "shares_at_the_fermi_level_percent": {"Ru 4d": 70, "P 3p": 16, "Al 3p": 5, "the rest": 9}, "states_at_the_fermi_level_per_eV_per_atom_of_its_element": {"Ru 4d": 0.36, "Al 3p": 0.052, "P 3p": 0.17}}, "ground_state": {"method": "r²SCAN", "program": "our DFT code", "energy_above_hull_meV_per_atom": 16, "magnetic_order": "none"}, "notes_on_the_results": {"notes": ["Within 1.5 eV of the Fermi level the density of states, per eV and atom and averaged over about 0.1 eV, is highest (0.74) at the lower end of that range. Within 1.5 eV of the Fermi level it is lowest (0.22) at −0.50 eV."]}, "run_times": {"this_property": ["Our DFT code, r²SCAN single point with density of states (8 atoms, 864 k-points, 5,324-point k-mesh for the density of states): 26 s on 16 vCPUs (AMD EPYC)."]}}